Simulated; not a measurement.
{"formula": "AgZr2(PO4)3", "space_group": "R-3c", "property": "elastic stiffness", "method": {"name": "r²SCAN, from the stresses under small strains with the atoms relaxed, at 0 K", "program": "dft", "known_error": "In our tests of r²SCAN on semiconductors and insulators without moments, the bulk modulus was typically 6% from the measured one (167 crystals), and the shear modulus 4%, mostly too high (57)."}, "notes": ["The remaining notes are on the crystal's structure and ground state.", "r²SCAN puts Cu's and Ag's filled d levels too high, so such a compound's gap is typically 0.8 to 1.5 eV too narrow, and can close."], "caution": "Some of these results are doubtful; see the notes after them.", "values": {"bulk_modulus_GPa": null, "shear_modulus_GPa": null, "young_modulus_GPa": null, "poisson_ratio": null, "elastically_stable": null, "elastic_constants_GPa": null, "density_g_per_cm3": 3.68}, "structure": {"cell": {"a": 8.877, "c": 22.802}, "sites": [["Ag", "6b", 0, 0, 0], ["Zr", "12c", 0, 0, 0.1449], ["P", "18e", 0.2896, 0, 0.25], ["O", "36f", 0.0156, 0.1992, 0.1951], ["O", "36f", 0.0248, 0.1957, 0.9127]], "relaxed_in": "r²SCAN", "starting_structure": "a guess, made by putting other elements into another crystal's structure, and relaxing or resizing it with learned potentials"}, "ground_state": {"method": "r²SCAN", "program": "dft", "energy_above_hull_meV_per_atom": 0, "magnetic_order": "none"}, "notes_on_the_results": {"notes": ["A strain of about 1% moves atoms by up to 0.19 Å, too far for the stresses to be taken as linear in it, so there are no reliable elastic constants. The crystal is very soft along that motion, or unstable. Atoms of the site Ag move furthest, one of them roughly along b, under the strain ε₁ = +0.3%, ε₂ = +0.7%, ε₄ = −1.3%, ε₅ = −0.7%, ε₆ = +0.9% (x along a and y in the plane of a and b).", "A linear fit to the stresses all the same gives, in GPa, C₁₁ = 190, C₁₂ = 94.3, C₁₃ = 84.9, C₃₃ = 150, C₄₄ = 46.1, C₁₄ = −11.1 (atoms relaxed under strains of about 1%, x along a and y in the plane of a and b). Hill's mean of those gives a bulk modulus of 117 GPa and a shear modulus of 44.7 GPa. These numbers may be far off, and don't count as results.", "The remaining notes are on the crystal's structure and ground state.", "The crystal's relaxation began in space group Cc with 36 atoms in the primitive cell, and ended within 0.03 Å of the higher symmetry of space group R-3c."]}, "run_times": {"this_property": ["r²SCAN relaxation in a fixed cell for the elastic constants, 8 runs (36 atoms, 48 k-points): from 44 s to 2.5 min (both of those: 6 steps) on 16 vCPUs, summing to 12 min."]}}